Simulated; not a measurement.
{"series": "Adsorption of SiHx on Ir(111), with a quarter layer of O in fcc hollows (2×2)", "what_changes": "the number of H", "about": "These values are gathered from the members' own records, and the series may have further members that aren't given here. A pair of members is compared in the methods that have both. The methods disagree on it if two put it in opposite orders, each by more than any stated margin, and it's otherwise too close to tell if one is within that margin. Signs are counted likewise. A percentage is null where the mean size is within the margin. Agreement between methods doesn't show that they're right.", "quantities": [{"quantity": "adsorption energy, in eV", "methods_and_checks": ["Plane-wave PAW DFT, with one adsorbate in a periodic slab's cell. A learned potential proposed the poses, r²SCAN+rVV10 relaxed the best, and the other functionals took its lowest structure, which they relaxed again on metals and left as it was elsewhere, so another form may be lower in them. Each value is for the lowest structure found in which the adsorbate stays whole, counted from the clean slab and the free adsorbate, and is negative for binding. A member that reacted in every start, or in effect in its lowest structure, is missing. Reactions weren't searched for and no barrier was calculated, so a member with no remark on a lower product may be only metastable too. Members can also differ in their cell, as each one's coverage shows, and unlike surfaces in their slab's thickness and in how fully they're ended."], "members": [{"member": "SiH2", "note": "1.0 per nm²; Si bonded to the surface's Ir at 2.35 Å, with 1 Ir–O bond of the slab opened; the search also met a lower product of a reaction, at -5.87 eV in r²SCAN+rVV10; its class is unchecked against measurements", "r²SCAN+rVV10": -4.68, "rev-vdW-DF2": -4.27, "vdW-DF2": -3.45, "RPBE": -3.72}, {"member": "SiH3", "note": "1.0 per nm²; Si bonded to the surface's Ir at 2.39 Å; the search also met a lower product of a reaction, at -6.19 eV in r²SCAN+rVV10; its class is unchecked against measurements", "r²SCAN+rVV10": -2.87, "rev-vdW-DF2": -2.75, "vdW-DF2": -2.32, "RPBE": -2.11}, {"member": "SiH4", "note": "1.0 per nm²; no bond to the surface; the search also met a lower product of a reaction, at -2.61 eV in r²SCAN+rVV10; its class is unchecked against measurements; its own record has a doubt", "r²SCAN+rVV10": -0.31, "vdW-DF2": -0.42}], "agreement": {"margin": 0.05, "all methods": {"on_each_member's_sign": {"agree": 3, "disagree": 0}, "on_each_pair's_order": {"agree": 3, "disagree": 0}}, "vdW-DF2 against r²SCAN+rVV10": {"on_each_member's_sign": {"agree": 3, "disagree": 0}, "on_each_pair's_order": {"agree": 3, "disagree": 0}, "mean_difference": 0.557, "mean_absolute_difference_as_percent_of_the_mean_size": 24.0, "mean_absolute_difference_in_changes_between_members_as_percent_of_their_mean_size": 30.7}, "rev-vdW-DF2 against r²SCAN+rVV10": {"on_each_member's_sign": {"agree": 2, "disagree": 0}, "on_each_pair's_order": {"agree": 1, "disagree": 0}, "mean_difference": 0.265, "mean_absolute_difference_as_percent_of_the_mean_size": 7.0, "mean_absolute_difference_in_changes_between_members_as_percent_of_their_mean_size": 16.0}, "RPBE against r²SCAN+rVV10": {"on_each_member's_sign": {"agree": 2, "disagree": 0}, "on_each_pair's_order": {"agree": 1, "disagree": 0}, "mean_difference": 0.86, "mean_absolute_difference_as_percent_of_the_mean_size": 22.8, "mean_absolute_difference_in_changes_between_members_as_percent_of_their_mean_size": 11.0}}}]}